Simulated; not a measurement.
{"property": "ideal tensile strength", "host": "BaTiO3", "host_structure": "tetragonal perovskite", "load": "tension along [1 0 0]", "series": ["Ideal strengths of tetragonal perovskite BaTiO3", "The ideal strength of tetragonal perovskite crystals in tension along [1 0 0]"], "definition": "The crystal is stretched along [1 0 0], which is z, with its atoms and the other five stresses relaxed. The x axis is along [0 1 0]. The ideal strength is the first peak of the true stress against the engineering strain, along a path that keeps the cell's periodicity and the symmetry that the load leaves. It is an upper bound for a crystal with no defects, and real ones usually fail far below it.", "method": "r²SCAN, PBEsol and RPBE each relaxed the crystal and followed its own path, in VASP 6.6.1 (a patched build), in a cell of 5 atoms with 256 k-points and Gaussian smearing of 0.07 eV. All values are from plane waves to 600 eV and the PAW datasets Ba_sv_GW, Ti_sv_GW and O_GW_new. Stresses were corrected for the basis's Pulay stress. An optimiser of ours relaxed whatever the load's symmetry leaves free, until what was left should change the stress by about 1% or 0.02 GPa, though a point, even the peak, can be some 6% high where the crystal is about to give way. The highest point was then nudged, within that symmetry, and relaxed again more tightly. A fall of under 2% or 0.03 GPa isn't counted as a peak. The peak is the highest calculated point, so its strain can be off by half a step, and its stress can be about 2% low. HSE06 is a single point at r²SCAN's peak, on 54 k-points. Its stress is the slope of its energy along that path, with r²SCAN's change to the finer mesh added, so it only estimates its own peak. The runs had no spin. Gaps are those on the k-mesh. There is no spin–orbit coupling, zero-point motion or temperature.", "known_errors": "On the cases calculated so far, the main method missed its check against published measurements, most of them taken from abstracts or at second hand: the limit in tension should be at least the strength of the best whiskers, nanowires and sheets, and was 2.4 times that at the median of 31 axes. But it was over 10% below in 5, mostly fcc metals along [1 1 0], whose measurements are themselves doubtful. Over all, the order was right in 84% of the pairs whose measurements differ by over 30%. In a sample of cases, a finer k-mesh with less smearing moved most peaks by under 1%, but several metals' by up to 7%. Where a curve pauses, the mesh can also decide whether that pause counts as the first peak, and so change the value severalfold. Single points in a second code, our DFT code, on the same structures gave most peak stresses within 2%, and all over 1 GPa within 6%. Where PBEsol's peak was estimated in the same way as HSE06's, as a test, it missed that functional's own by 1% at the median, but by over 10% in a few cases.", "doubts": ["Some of these results are doubtful; see the notes after them."], "peak_stress_GPa": {"r2SCAN": 21.5, "PBEsol": 21.7, "RPBE": 15.8, "HSE06": 20.6}, "agreement": "The methods span 5.9 GPa, or 30% of their mean size.", "strain_at_the_peak_percent": {"r2SCAN": 25.0, "PBEsol": 25.0, "RPBE": 25.0}, "how_the_path_ends": {"r2SCAN, PBEsol and RPBE": "The stress passes through a smooth peak."}, "earlier_instability": "Whether a distortion that the path forbids sets in earlier wasn't tested.", "unstrained_crystal": {"space_group": "P4mm (99)", "conventional_cell_to_which_the_indices_refer": {"r2SCAN": {"a_ang": 3.971, "c_ang": 4.118}, "PBEsol": {"a_ang": 3.956, "c_ang": 4.046}, "RPBE": {"a_ang": 3.987, "c_ang": 4.439}}, "structure_r2SCAN": {"cell_ang": [[0.0, 0.0, 3.971], [3.971, 0.0, 0.0], [0.0, 4.118, 0.0]], "atoms_ang": ["Ba 0.000 0.001 0.000", "Ti 1.986 1.984 1.986", "O 1.986 0.166 1.986", "O 0.000 2.153 1.986", "O 1.986 2.153 0.000"]}}, "path_r2SCAN": {"columns": ["strain_percent", "stress_GPa", "energy_meV_per_atom", "volume_change_percent", "strain_along_x_percent", "strain_along_y_percent", "the_Ti–O_bond_that_stretches_most_ang", "gap_eV"], "rows": ["0.0 | 0.0 | 0.0 | 0.0 | 0.0 | 0.0 | 1.993 | 2.22", "1.0 | 2.13 | 0.9 | 0.2 | -0.2 | -0.5 | 2.011 | 2.21", "2.5 | 5.13 | 5.3 | 0.7 | -0.6 | -1.2 | 2.04 | 2.19", "5.0 | 9.4 | 19.8 | 1.6 | -1.1 | -2.1 | 2.088 | 2.15", "7.5 | 12.9 | 41.7 | 2.8 | -1.6 | -2.8 | 2.137 | 2.1", "10.0 | 15.6 | 69.3 | 4.2 | -2.0 | -3.3 | 2.187 | 2.04", "12.5 | 17.7 | 101.3 | 5.6 | -2.5 | -3.8 | 2.236 | 1.98", "15.0 | 19.2 | 136.3 | 7.1 | -2.8 | -4.2 | 2.285 | 1.92", "17.5 | 20.3 | 173.6 | 8.6 | -3.2 | -4.5 | 2.335 | 1.86", "20.0 | 21.0 | 212.2 | 10.2 | -3.5 | -4.8 | 2.384 | 1.8", "22.5 | 21.4 | 251.6 | 11.9 | -3.8 | -5.1 | 2.434 | 1.74", "25.0 | 21.5 | 291.3 | 13.6 | -4.0 | -5.3 | 2.483 | 1.69", "27.5 | 21.4 | 330.8 | 15.3 | -4.2 | -5.6 | 2.533 | 1.64", "30.0 | 21.2 | 369.9 | 17.0 | -4.4 | -5.8 | 2.582 | 1.6", "32.5 | 20.8 | 408.3 | 18.9 | -4.7 | -5.9 | 2.632 | 1.57"]}, "path_PBEsol_strain_percent_and_stress_GPa": "0.0 0.01; 1.0 2.27; 2.5 5.41; 5.0 9.85; 7.5 13.4; 10.0 16.2; 12.5 18.2; 15.0 19.7; 17.5 20.7; 20.0 21.4; 22.5 21.6; 25.0 21.7; 27.5 21.5; 30.0 21.2", "path_RPBE_strain_percent_and_stress_GPa": "0.0 0.0; 1.0 1.32; 2.5 3.36; 5.0 6.5; 7.5 9.13; 10.0 11.2; 12.5 12.9; 15.0 14.0; 17.5 14.8; 20.0 15.4; 22.5 15.7; 25.0 15.8; 27.5 15.7; 30.0 15.5; 32.5 15.2", "at_the_highest_stress_r2SCAN": {"space_group": "Pmm2 (25)", "stresses_xx_yy_zz_yz_xz_xy_GPa_tension_positive": [0.0, 0.01, 21.5, 0.0, 0.0, 0.0], "bonds_in_the_cell_with_their_lengths_unstrained_and_here_ang": ["2 Ti–O: 1.99 to 2.48", "4 Ba–O: 2.81 to 3.13", "2 Ba–O: 2.79 to 3.07", "1 Ti–O: 1.82 to 1.78", "2 Ba–O: 2.79 to 2.71", "2 Ti–O: 1.99 to 1.91"], "new_neighbours_ang": ["2 Ba–O: 2.75"], "structure": {"cell_ang": [[0.0, 0.0, 4.964], [3.811, 0.0, 0.0], [0.0, 3.901, 0.0]], "atoms_ang": ["Ba 0.000 0.003 0.000", "Ti 1.905 1.907 2.482", "O 1.905 0.128 2.482", "O 0.000 2.097 2.482", "O 1.905 1.981 0.000"]}}, "gaps_there_on_HSE06's_mesh_eV": {"HSE06": 2.79, "r2SCAN": 1.69}, "notes_on_the_results": {"doubts": ["In r²SCAN this structure is unstable, or nearly so, even with no load: its lowest phonon is 3.83i THz at Γ, and its stiffness's least eigenvalue 73 GPa. So the values are those of a crystal that may distort only as far as its cell and symmetry allow."]}, "run_times": ["r²SCAN relaxation of the crystal, in VASP (5 atoms): 278 s on 16 vCPUs (AMD EPYC).", "r²SCAN relaxations along the path, in VASP (5 atoms): 754 s on 16 vCPUs (AMD EPYC).", "HSE06 single point at the peak, in VASP (5 atoms): 366 s on 32 vCPUs (AMD EPYC).", "r²SCAN single point at the peak, in VASP (5 atoms): 35 s on 16 vCPUs (Intel Xeon).", "r²SCAN phonons and stiffness of the unstrained crystal, in VASP (20 atoms): 760 s on 32 vCPUs (Intel Xeon).", "PBEsol relaxation of the crystal, in VASP (5 atoms): 70 s on 16 vCPUs (AMD EPYC).", "PBEsol relaxations along the path, in VASP (5 atoms): 313 s on 16 vCPUs (Intel Xeon).", "RPBE relaxation of the crystal, in VASP (5 atoms): 125 s on 16 vCPUs (Intel Xeon).", "RPBE relaxations along the path, in VASP (5 atoms): 484 s on 16 vCPUs (Intel Xeon)."]}